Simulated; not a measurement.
{"series": "Ordered monolayers: R = butyl; bare rutile SnO₂(110); 3.11 molecules per nm²", "what_changes": "the head", "about": "These values are gathered from the members' own records, and the series may have further members that aren't given here. A pair of members is compared in the methods that have both. The methods disagree on it if two put it in opposite orders, each by more than any stated margin, and it's otherwise too close to tell if one is within that margin. Signs are counted likewise. A percentage is null where the mean size is within the margin. Agreement between methods doesn't show that they're right.", "quantities": [{"quantity": "the energy of the equation, per molecule, in eV", "methods_and_checks": ["Plane-wave PAW DFT in VASP 6.6.1, at 0 K with no vibrations. rev-vdW-DF2 relaxed the structures, and r²SCAN+rVV10, optB88-vdW and BEEF-vdW are single points on those. These calculations missed our marks against measured monolayers, as their changes of work function are off by 69 to 87%, mostly too negative, and their energies are unchecked. A second, harder search of 55 random layers found a packing over 0.1 eV lower for 3 of them, by up to 0.3 eV (16%). It moved their changes of work function, which depend strongly on the packing, by about 0.14 eV (12%) on average, and by up to 1.6 eV."], "members": [{"member": "R–COOH → RCOO* + H*", "rev-vdW-DF2": -2.63, "r²SCAN+rVV10": -2.96, "optB88-vdW": -2.88, "BEEF-vdW": -2.27}, {"member": "R–NH₂ → RNH₂*", "rev-vdW-DF2": -2.03, "r²SCAN+rVV10": -2.22, "optB88-vdW": -2.23, "BEEF-vdW": -1.59}, {"member": "R–OH → RO* + H*", "rev-vdW-DF2": -1.97, "r²SCAN+rVV10": -2.18, "optB88-vdW": -2.16, "BEEF-vdW": -1.55}, {"member": "R–PO(OH)₂ → RPO₃H* + H*", "note": "A proton has passed between the cell's heads, which hold 0 and 2 acidic H, so the equation gives only their average form.", "rev-vdW-DF2": -3.51, "r²SCAN+rVV10": -3.95, "optB88-vdW": -3.77, "BEEF-vdW": -2.96}, {"member": "R–SH → RS* + H*", "rev-vdW-DF2": -2.07, "r²SCAN+rVV10": -2.31, "optB88-vdW": -2.24, "BEEF-vdW": -1.67}, {"member": "R–SO₃H → RSO₃* + H*", "rev-vdW-DF2": -2.88, "r²SCAN+rVV10": -3.28, "optB88-vdW": -3.15, "BEEF-vdW": -2.48}], "agreement": {"margin": 0.1, "all methods": {"on_each_member's_sign": {"agree": 6, "disagree": 0}, "on_each_pair's_order": {"agree": 12, "disagree": 0, "too_close_to_tell": 3}}, "r²SCAN+rVV10 against rev-vdW-DF2": {"on_each_member's_sign": {"agree": 6, "disagree": 0}, "on_each_pair's_order": {"agree": 12, "disagree": 0, "too_close_to_tell": 3}, "mean_difference": -0.302, "mean_absolute_difference_as_percent_of_the_mean_size": 12.0, "mean_absolute_difference_in_changes_between_members_as_percent_of_their_mean_size": 17.7}, "optB88-vdW against rev-vdW-DF2": {"on_each_member's_sign": {"agree": 6, "disagree": 0}, "on_each_pair's_order": {"agree": 12, "disagree": 0, "too_close_to_tell": 3}, "mean_difference": -0.223, "mean_absolute_difference_as_percent_of_the_mean_size": 8.9, "mean_absolute_difference_in_changes_between_members_as_percent_of_their_mean_size": 7.0}, "BEEF-vdW against rev-vdW-DF2": {"on_each_member's_sign": {"agree": 6, "disagree": 0}, "on_each_pair's_order": {"agree": 12, "disagree": 0, "too_close_to_tell": 3}, "mean_difference": 0.428, "mean_absolute_difference_as_percent_of_the_mean_size": 17.0, "mean_absolute_difference_in_changes_between_members_as_percent_of_their_mean_size": 10.1}}}, {"quantity": "the change of work function, in eV", "methods_and_checks": ["Plane-wave PAW DFT in VASP 6.6.1, at 0 K with no vibrations. rev-vdW-DF2 relaxed the structures, and r²SCAN+rVV10, optB88-vdW and BEEF-vdW are single points on those. These calculations missed our marks against measured monolayers, as their changes of work function are off by 69 to 87%, mostly too negative, and their energies are unchecked. A second, harder search of 55 random layers found a packing over 0.1 eV lower for 3 of them, by up to 0.3 eV (16%). It moved their changes of work function, which depend strongly on the packing, by about 0.14 eV (12%) on average, and by up to 1.6 eV."], "members": [{"member": "R–COOH → RCOO* + H*", "rev-vdW-DF2": -1.77, "r²SCAN+rVV10": -1.82, "optB88-vdW": -1.77, "BEEF-vdW": -1.71}, {"member": "R–NH₂ → RNH₂*", "rev-vdW-DF2": -2.4, "r²SCAN+rVV10": -2.46, "optB88-vdW": -2.41, "BEEF-vdW": -2.4}, {"member": "R–OH → RO* + H*", "rev-vdW-DF2": -1.27, "r²SCAN+rVV10": -1.31, "optB88-vdW": -1.27, "BEEF-vdW": -1.21}, {"member": "R–PO(OH)₂ → RPO₃H* + H*", "note": "A proton has passed between the cell's heads, which hold 0 and 2 acidic H, so the equation gives only their average form.", "rev-vdW-DF2": -1.59, "r²SCAN+rVV10": -1.63, "optB88-vdW": -1.58, "BEEF-vdW": -1.52}, {"member": "R–SH → RS* + H*", "rev-vdW-DF2": -1.37, "r²SCAN+rVV10": -1.37, "optB88-vdW": -1.37, "BEEF-vdW": -1.3}, {"member": "R–SO₃H → RSO₃* + H*", "rev-vdW-DF2": -1.47, "r²SCAN+rVV10": -1.5, "optB88-vdW": -1.47, "BEEF-vdW": -1.4}], "agreement": {"margin": 0.3, "all methods": {"on_each_member's_sign": {"agree": 6, "disagree": 0}, "on_each_pair's_order": {"agree": 8, "disagree": 0, "too_close_to_tell": 7}}, "r²SCAN+rVV10 against rev-vdW-DF2": {"on_each_member's_sign": {"agree": 6, "disagree": 0}, "on_each_pair's_order": {"agree": 8, "disagree": 0, "too_close_to_tell": 7}, "mean_difference": -0.0367, "mean_absolute_difference_as_percent_of_the_mean_size": 2.2, "mean_absolute_difference_in_changes_between_members_as_percent_of_their_mean_size": 5.2}, "optB88-vdW against rev-vdW-DF2": {"on_each_member's_sign": {"agree": 6, "disagree": 0}, "on_each_pair's_order": {"agree": 8, "disagree": 0, "too_close_to_tell": 7}, "mean_difference": 0.0, "mean_absolute_difference_as_percent_of_the_mean_size": 0.2, "mean_absolute_difference_in_changes_between_members_as_percent_of_their_mean_size": 1.4}, "BEEF-vdW against rev-vdW-DF2": {"on_each_member's_sign": {"agree": 6, "disagree": 0}, "on_each_pair's_order": {"agree": 8, "disagree": 0, "too_close_to_tell": 7}, "mean_difference": 0.055, "mean_absolute_difference_as_percent_of_the_mean_size": 3.3, "mean_absolute_difference_in_changes_between_members_as_percent_of_their_mean_size": 5.6}}}]}